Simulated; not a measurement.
{"formula": "TiPd4Pt", "space_group": "Cmmm", "property": "orbital make-up of the electronic states", "method": {"name": "r²SCAN, with Löwdin's projections of the states", "program": "our DFT code", "known_error": "In our tests on 61 crystals, our DFT code and VASP agreed within 0.05 eV on a centre and 1 point on a share nine times in ten, but another choice of orbitals often changes a share by 10 to 60% of itself, and typically moves a centre by 0.1 eV, or by 0.3 for an early metal's d and 0.7 for a metal's p."}, "notes": ["Our DFT code projects the states on free atoms' orbitals, made orthogonal by Löwdin's method, and our own script averages over energy, so counts and shares are approximate.", "A shell's centre is the mean energy of the middle 80% of its filled states, over all its element's atoms, and its marks are the means around their 10% and 90% points. Its count includes its share of the bonds, so a formally empty shell has one too.", "Energies are from the Fermi level, and states are counted down to −12 eV, or −17 for Ti 3d. A shell may have gaps between its marks, so its centre is a mean and needn't be a level. Weight in a distant band can pull a mark far out, and the centre too.", "Densities of states are of both spins, and are converged to about 5%, except beside narrow peaks and in dips. Those at the Fermi level are averaged over about 0.1 eV, so beside a steep edge they take in its tail.", "The rest of the states lies in shells that aren't named, such as most elements' outer s, or in no orbital, as between the atoms. Most metals' empty p shells aren't projected on, so their neighbours' counts and shares take in part of that weight.", "These states are calculated without spin–orbit coupling, which would split Pt 5d."], "values": {"filled_shells": {"Ti 3d": {"electrons_per_atom": 2.6, "centre_eV": -2.85, "lower_mark_eV": -5.3, "upper_mark_eV": -0.8}, "Pd 4d": {"electrons_per_atom": 9.3, "centre_eV": -2.96, "lower_mark_eV": -5.1, "upper_mark_eV": -1.0}, "Pt 5d": {"electrons_per_atom": 9.0, "centre_eV": -3.59, "lower_mark_eV": -5.4, "upper_mark_eV": -1.0}}, "states_at_the_fermi_level_per_eV_per_atom": 0.48, "mean_states_per_eV_per_atom_in_ranges_from_the_fermi_level": {"−1.5 to 0 eV": 1.08, "−0.3 to 0 eV": 0.85, "0 to 0.3 eV": 0.48, "0 to 1.5 eV": 0.84}, "shares_at_the_fermi_level_percent": {"Pd 4d": 51, "Pt 5d": 16, "Ti 3d": 16, "the rest": 18}, "states_at_the_fermi_level_per_eV_per_atom_of_its_element": {"Ti 3d": 0.45, "Pd 4d": 0.37, "Pt 5d": 0.46}}, "structure": {"cell": {"a": 3.895, "b": 11.593, "c": 3.962}, "sites": [["Ti", "2a", 0, 0, 0], ["Pd", "4i", 0, 0.3389, 0], ["Pd", "4j", 0, 0.1649, 0.5], ["Pt", "2c", 0.5, 0, 0.5]], "relaxed_in": "r²SCAN", "starting_structure": "a guess, made by putting other elements into another crystal's structure, and relaxing or resizing it with learned potentials"}, "ground_state": {"method": "r²SCAN", "program": "our DFT code", "energy_above_hull_meV_per_atom": 2, "magnetic_order": "none"}, "notes_on_the_results": {"notes": ["Within 1.5 eV of the Fermi level the density of states, per eV and atom and averaged over about 0.1 eV, is highest (1.73) at the lower end of that range. Within 1.5 eV of the Fermi level it is lowest (0.48) at +0.05 eV."]}, "run_times": {"this_property": ["Our DFT code, r²SCAN single point with density of states (6 atoms, 900 k-points, 5,508-point k-mesh for the density of states): 24 s on 16 vCPUs (AMD EPYC)."]}}